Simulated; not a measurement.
{"material": "Pnma YF₃(010) on Fd-3m La₂Hf₂O₇(110)", "family": "junctions of semiconductors and insulators", "design": {"substrate": "La2Hf2O7", "film": "YF3", "fit": 1}, "method": "One abrupt interface between two stoichiometric slabs in vacuum, at 0 K, with the film strained to the substrate. Indices are on the axes of each space group's standard setting. Each crystal was relaxed beforehand in r²SCAN+rVV10 in VASP. The learned potential PET-MAD ranked its faces and endings, and with D3 chose the arrangement, and but for magnetic metals and some other magnets set the film's thinning and inner displacements and each slab's far face, which DFT holds as they are. r²SCAN+rVV10 in our DFT code (PAW, 480 eV, dipole correction) relaxed up to 6 Å on each side of the interface, and the same atoms of each slab alone, for up to three pairs of endings. The values are those of the pair with the highest work of separation less the cost of its two cuts, which is the potential's less what the bare slabs gain in DFT. Band edges are those of the unstrained bulk crystals in HSE06, plus any spin–orbit shift from r²SCAN in VASP, lined up by the atoms' potentials in each slab's middle, and followed to the interface along any field there.", "check_against_measurements": {"summary": "The valence offsets were compared with published measurements on 103 pairs, whatever face was measured, and the conduction offsets on 40, many of them derived from measured gaps. They were 0.91 and 0.93 eV off (root mean square). Half of the valence offsets were within 0.38 eV, but 19 missed by over 1 eV, and the worst by 3.9 eV. Sorted afterwards, those with a face that is said to be made neutral by a partly filled plane, or with a warning of a field, did no better than predicting no change, and those with a gap of over 6 eV were about 1.2 eV off. The work and the dipole are unchecked. About a fifth of the library was added after this comparison: most of its magnets, ordered alloys and semimetals, every crystal of over 24 atoms, and those with Pr, Nd or a noble gas.", "properties": {"valence offset": {"bar": "missed, with a mean error in a change of 0.92 eV, against a bar of 0.35 and 1.76 for predicting no change", "least_change_taken_as_resolved": "0.95 eV"}, "conduction offset": {"bar": "missed, with a mean error in a change of 0.70 eV, against a bar of 0.35 and 1.42 for predicting no change", "least_change_taken_as_resolved": "0.95 eV"}}}, "known_limit": "Our DFT code often warns that a k-mesh, which is shifted off Γ, lacks the crystal's symmetry. For 107 bulk crystals with that warning, the HSE06 gaps were within 0.1 eV of VASP's. Its effect on the slabs is untested.", "warnings": ["Nothing tests how far the two crystals would react in time, or whether this interface could be grown. Other faces, endings or oxygen contents can give very different values."], "caution": "Some of these results are doubtful; see the notes after them.", "substrate": {"formula": "La2Hf2O7", "space_group": "Fd-3m", "lattice_lengths_A": [10.736, 10.736, 10.736], "face": "(110)", "cells_in_the_ending": 1, "outer_planes_before_relaxing": "O₂, LaHf at 0.3 Å, O₂ at 0.7 Å, La₂Hf₂O₆ at 2.2 Å (the cut goes through a plane of O₄, and leaves it partly filled, with O₂)", "on_the_relaxed_bare_face": "each element's outermost atom lies at a depth of 0.0 Å for O, 0.2 Å for La and 0.3 Å for Hf", "hse06_gap_eV": 5.9, "r2scan_rvv10_gap_without_spin_orbit_coupling_eV": 4.76, "spin_orbit_coupling_included": true, "bare_ionisation_energy_eV": 6.66, "bare_electron_affinity_eV": 0.76}, "film": {"formula": "YF3", "space_group": "Pnma", "lattice_lengths_A": [6.37, 6.835, 4.34], "face": "(010)", "cells_in_the_ending": 1, "outer_planes_before_relaxing": "F₂, Y₂F₂ at 1.3 Å, F₂ at 2.6 Å", "on_the_relaxed_bare_face": "each element's outermost atom lies at a depth of 0.0 Å for F and 1.3 Å for Y", "note": "The lattice lengths are the unstrained crystal's, and the bare levels the strained film's.", "hse06_gap_eV": 10.31, "r2scan_rvv10_gap_without_spin_orbit_coupling_eV": 8.72, "spin_orbit_coupling_included": true, "bare_ionisation_energy_eV": 10.88, "bare_electron_affinity_eV": 0.56}, "fit": "3 cells of YF₃(010) on 1 of La₂Hf₂O₇(110), with [101] along [1-10], in 81.5 Å² and 254 atoms; the film is strained by +1.0% and −2.7% in the plane and +1.0% along its normal", "values": {"valence_offset_eV": -3.37, "conduction_offset_eV": 1.04, "work_of_separation_J_per_m2": 0.73, "shortest_distance_across_A": 2.18, "interface_dipole_eV": 0.84, "alignment": "straddling (type I), with the lower conduction edge in La₂Hf₂O₇ and the higher valence edge in La₂Hf₂O₇"}, "standard_errors": {}, "definitions": {"valence_offset_eV": "The film's valence edge less the substrate's.", "conduction_offset_eV": "The film's conduction edge less the substrate's.", "work_of_separation_J_per_m2": "The energy to part the interface into two relaxed slabs, with the film still strained.", "shortest_distance_across_A": "The shortest distance between an atom of the substrate and one of the film.", "interface_dipole_eV": "How far joining raises the film's levels against the substrate's, from where a common vacuum level puts them."}, "search": ["the learned potential PET-MAD, with D3's dispersion, relaxed 32 placings, and has a work of separation of 0.81 J/m² for this one", "La₂Hf₂O₇ ends, before relaxing and in one cell of its face, in O₂, LaHf at 0.3 Å, O₂ at 0.7 Å, La₂Hf₂O₆ at 2.2 Å (the cut goes through a plane of O₄, and leaves it partly filled, with O₂)", "YF₃ ends, before relaxing and in one cell of its face, in F₂, Y₂F₂ at 1.3 Å, F₂ at 2.6 Å"], "other_endings": [], "bonding": "shortest distance across 2.18 Å (Y–O, the film's atom first); contacts within 1.17 times their covalent radii and 0.7 Å of both atoms' shortest: Y–O 3.7 per nm² at 2.18–2.30 Å, F–Hf 1.2 per nm² at 2.38 Å, F–La 6.1 per nm² at 2.41–2.86 Å", "structure": {"cell_A": [[7.592, 0.0, 0.0], [0.0, 10.736, 0.0], [0.0, 0.0, 53.76]], "symbols": "O O La Hf O O La La Hf Hf O O O O O O O O O O La La Hf Hf O O O O La La Hf Hf O O O O O O O O O O La La Hf Hf O O O O La La Hf Hf O O O O O O O O O O La La Hf Hf O O O O La La Hf Hf O O O O O O O O O O La La Hf Hf O O O O La La Hf Hf O O O O O O O O La Hf O O F F Y Y F F F F F F Y Y F F F F F F Y Y F F F F F F Y Y F F F F F F Y Y F F F F F F Y Y F F F F F F Y Y F F F F F F Y Y F F F F F F Y Y F F F F F F Y Y F F F F F F Y Y F F F F F F Y Y F F F F F F Y Y F F F F F F Y Y F F F F F F Y Y F F F F F F Y Y F F F F F F Y Y F F F F F F Y Y F F F F", "substrate_atoms": 110, "positions_from_the_learned_potential_A": [[5.9, 8.11, 6.76], [1.69, 8.11, 6.75], [3.79, 9.57, 6.96], [7.59, 9.23, 7.1], [1.48, 0.01, 7.31], [6.12, 0.01, 7.31], [1.92, 6.7, 8.73], [5.67, 6.7, 8.72], [1.8, 1.2, 8.92], [5.79, 1.2, 8.92], [3.79, 8.3, 8.78], [0.0, 5.51, 8.86], [0.0, 2.12, 8.85], [3.8, 0.72, 8.59], [0.0, 8.55, 8.91], [3.8, 5.18, 8.83], [1.58, 10.7, 10.42], [2.26, 2.7, 10.28], [5.34, 2.7, 10.28], [6.01, 10.7, 10.42], [7.59, 4.04, 10.58], [3.8, 9.26, 10.82], [7.59, 9.32, 10.81], [3.79, 4.1, 10.61], [6.01, 8.07, 11.09], [5.35, 5.36, 11.1], [2.24, 5.36, 11.1], [1.58, 8.07, 11.09], [5.69, 1.34, 12.63], [1.9, 1.34, 12.63], [5.69, 6.71, 12.63], [1.9, 6.71, 12.63], [7.59, 2.68, 12.63], [3.8, 10.74, 12.63], [3.8, 7.57, 12.63], [0.0, 5.85, 12.63], [3.8, 3.16, 12.63], [0.0, 10.26, 12.63], [5.35, 5.37, 14.18], [6.03, 8.05, 14.18], [1.56, 8.05, 14.18], [2.24, 5.37, 14.18], [3.8, 9.39, 14.52], [0.0, 4.03, 14.52], [3.8, 4.03, 14.52], [0.0, 9.39, 14.52], [2.24, 2.68, 14.86], [1.56, 10.74, 14.86], [6.03, 10.74, 14.86], [5.35, 2.68, 14.86], [1.9, 6.71, 16.42], [5.69, 6.71, 16.42], [1.9, 1.34, 16.42], [5.69, 1.34, 16.42], [3.8, 8.05, 16.42], [0.0, 5.37, 16.42], [0.0, 2.2, 16.42], [3.8, 0.48, 16.42], [0.0, 8.53, 16.42], [3.8, 4.89, 16.42], [1.56, 0.0, 17.98], [2.24, 2.68, 17.98], [5.35, 2.68, 17.98], [6.03, 0.0, 17.98], [0.0, 4.03, 18.32], [3.8, 9.39, 18.32], [0.0, 9.39, 18.32], [3.8, 4.03, 18.32], [6.03, 8.05, 18.66], [5.35, 5.37, 18.66], [2.24, 5.37, 18.66], [1.56, 8.05, 18.66], [5.69, 1.39, 20.27], [1.95, 1.41, 20.17], [5.7, 6.69, 20.22], [1.87, 6.66, 20.22], [0.01, 2.72, 20.24], [3.82, 10.69, 20.24], [3.78, 7.54, 20.19], [7.58, 5.83, 20.19], [3.87, 3.19, 20.23], [7.5, 10.28, 20.22], [5.39, 5.44, 21.83], [5.97, 8.13, 21.7], [1.48, 8.13, 21.61], [2.29, 5.36, 21.72], [3.65, 9.1, 22.02], [0.08, 4.14, 22.24], [3.84, 4.14, 22.23], [7.55, 9.35, 22.07], [2.28, 2.74, 22.37], [1.66, 0.02, 22.25], [6.07, 0.05, 22.61], [5.42, 2.77, 22.57], [2.02, 6.19, 24.93], [5.66, 6.66, 24.2], [1.89, 1.29, 23.73], [5.86, 1.39, 24.0], [3.58, 7.96, 24.08], [0.08, 5.52, 24.04], [0.13, 2.25, 23.98], [3.84, 0.94, 24.31], [7.35, 8.54, 23.99], [3.84, 4.96, 24.1], [1.43, 10.5, 24.95], [6.37, 0.44, 25.84], [3.52, 9.61, 25.73], [7.5, 9.41, 25.73], [5.68, 8.38, 26.12], [1.43, 8.15, 26.4], [4.42, 4.17, 47.0], [2.45, 1.59, 47.01], [6.23, 3.9, 45.73], [2.81, 3.38, 45.72], [2.38, 5.59, 45.78], [0.58, 2.77, 45.78], [2.51, 1.59, 44.39], [4.45, 4.23, 44.4], [4.02, 6.64, 43.56], [2.11, 3.96, 43.56], [0.28, 4.36, 42.25], [3.78, 4.78, 42.25], [4.21, 2.56, 42.24], [5.92, 5.5, 42.24], [2.11, 3.94, 40.95], [4.0, 6.64, 40.95], [4.42, 4.26, 40.09], [2.53, 1.56, 40.08], [6.25, 3.83, 38.79], [2.75, 3.42, 38.79], [2.32, 5.64, 38.79], [0.62, 2.7, 38.8], [2.53, 1.56, 37.5], [4.42, 4.26, 37.5], [4.0, 6.64, 36.63], [2.11, 3.94, 36.63], [0.28, 4.37, 35.34], [3.78, 4.78, 35.34], [4.21, 2.56, 35.34], [5.92, 5.5, 35.34], [2.11, 3.94, 34.05], [4.0, 6.64, 34.05], [4.42, 4.26, 33.18], [2.53, 1.56, 33.18], [6.23, 3.82, 31.83], [2.68, 3.46, 31.98], [2.31, 5.67, 31.81], [0.57, 2.69, 31.87], [2.58, 1.59, 30.78], [4.25, 4.23, 30.59], [3.91, 6.77, 29.65], [1.95, 3.64, 29.5], [0.07, 4.45, 28.25], [3.52, 4.9, 28.52], [4.14, 2.84, 28.22], [5.67, 5.38, 28.7], [1.95, 4.37, 26.87], [4.0, 6.36, 26.9], [6.95, 0.59, 47.0], [4.98, 8.75, 47.01], [1.17, 0.33, 45.73], [5.34, 10.54, 45.72], [4.91, 2.01, 45.78], [3.11, 9.93, 45.78], [5.04, 8.75, 44.39], [6.98, 0.65, 44.4], [6.55, 3.06, 43.56], [4.64, 0.38, 43.56], [2.81, 0.78, 42.25], [6.31, 1.2, 42.25], [6.74, 9.71, 42.24], [0.86, 1.92, 42.24], [4.64, 0.36, 40.95], [6.53, 3.06, 40.95], [6.95, 0.68, 40.09], [5.06, 8.71, 40.08], [1.19, 0.25, 38.79], [5.28, 10.58, 38.79], [4.86, 2.07, 38.79], [3.15, 9.86, 38.8], [5.06, 8.71, 37.5], [6.95, 0.68, 37.5], [6.53, 3.06, 36.63], [4.64, 0.36, 36.63], [2.81, 0.79, 35.34], [6.31, 1.2, 35.34], [6.74, 9.71, 35.34], [0.86, 1.92, 35.34], [4.64, 0.36, 34.05], [6.53, 3.06, 34.05], [6.95, 0.68, 33.18], [5.06, 8.71, 33.18], [1.18, 0.21, 31.95], [5.31, 10.6, 31.8], [4.89, 2.06, 31.86], [3.19, 9.86, 31.9], [5.1, 8.75, 30.51], [7.02, 0.58, 30.49], [6.49, 3.0, 29.59], [4.63, 0.53, 29.56], [2.63, 1.26, 28.66], [6.13, 1.31, 27.98], [7.03, 9.55, 28.04], [0.68, 2.02, 27.99], [4.12, 0.73, 27.14], [6.36, 3.25, 26.91], [1.89, 7.75, 47.0], [7.51, 5.17, 47.01], [3.7, 7.48, 45.73], [0.28, 6.96, 45.72], [7.44, 9.17, 45.78], [5.64, 6.35, 45.78], [7.57, 5.17, 44.39], [1.92, 7.81, 44.4], [1.49, 10.21, 43.56], [7.17, 7.54, 43.56], [5.34, 7.94, 42.25], [1.25, 8.36, 42.25], [1.68, 6.14, 42.24], [3.39, 9.08, 42.24], [7.17, 7.52, 40.95], [1.47, 10.22, 40.95], [1.89, 7.84, 40.09], [0.0, 5.14, 40.08], [3.72, 7.41, 38.79], [0.22, 7.0, 38.79], [7.39, 9.22, 38.79], [5.68, 6.28, 38.8], [0.0, 5.13, 37.5], [1.89, 7.83, 37.5], [1.47, 10.22, 36.63], [7.17, 7.52, 36.63], [5.34, 7.95, 35.34], [1.25, 8.36, 35.34], [1.68, 6.13, 35.34], [3.39, 9.08, 35.34], [7.17, 7.52, 34.05], [1.47, 10.22, 34.05], [1.89, 7.84, 33.18], [0.0, 5.14, 33.18], [3.76, 7.46, 31.89], [0.21, 6.98, 31.9], [7.38, 9.18, 31.88], [5.67, 6.25, 31.8], [0.01, 5.1, 30.54], [1.9, 7.9, 30.7], [1.69, 10.28, 29.82], [7.26, 7.51, 29.59], [5.55, 7.63, 28.18], [1.5, 8.42, 28.57], [1.65, 6.15, 28.61], [3.67, 8.87, 28.12], [7.12, 6.21, 26.97], [1.75, 10.45, 27.43]], "relaxed_positions_A": [[5.9, 8.11, 6.76], [1.69, 8.11, 6.75], [3.79, 9.57, 6.96], [7.59, 9.23, 7.1], [1.48, 0.01, 7.31], [6.12, 0.01, 7.31], [1.92, 6.7, 8.73], [5.67, 6.7, 8.72], [1.8, 1.2, 8.92], [5.79, 1.2, 8.92], [3.79, 8.3, 8.78], [0.0, 5.51, 8.86], [0.0, 2.12, 8.85], [3.8, 0.72, 8.59], [0.0, 8.55, 8.91], [3.8, 5.18, 8.83], [1.58, 10.7, 10.42], [2.26, 2.7, 10.28], [5.34, 2.7, 10.28], [6.01, 10.7, 10.42], [7.59, 4.04, 10.58], [3.8, 9.26, 10.82], [7.59, 9.32, 10.81], [3.79, 4.1, 10.61], [6.01, 8.07, 11.09], [5.35, 5.36, 11.1], [2.24, 5.36, 11.1], [1.58, 8.07, 11.09], [5.69, 1.34, 12.63], [1.9, 1.34, 12.63], [5.69, 6.71, 12.63], [1.9, 6.71, 12.63], [7.59, 2.68, 12.63], [3.8, 10.74, 12.63], [3.8, 7.57, 12.63], [0.0, 5.85, 12.63], [3.8, 3.16, 12.63], [0.0, 10.26, 12.63], [5.35, 5.37, 14.18], [6.03, 8.05, 14.18], [1.56, 8.05, 14.18], [2.24, 5.37, 14.18], [3.8, 9.39, 14.52], [0.0, 4.03, 14.52], [3.8, 4.03, 14.52], [0.0, 9.39, 14.52], [2.24, 2.68, 14.86], [1.56, 10.74, 14.86], [6.03, 10.74, 14.86], [5.35, 2.68, 14.86], [1.9, 6.71, 16.42], [5.69, 6.71, 16.42], [1.9, 1.34, 16.42], [5.69, 1.34, 16.42], [3.8, 8.05, 16.42], [0.0, 5.37, 16.42], [0.0, 2.2, 16.42], [3.8, 0.48, 16.42], [0.0, 8.53, 16.42], [3.8, 4.89, 16.42], [1.56, 0.0, 17.98], [2.24, 2.68, 17.98], [5.35, 2.68, 17.98], [6.03, 0.0, 17.98], [0.0, 4.03, 18.32], [3.8, 9.39, 18.32], [0.0, 9.39, 18.32], [3.8, 4.03, 18.32], [6.03, 8.05, 18.66], [5.35, 5.37, 18.66], [2.24, 5.37, 18.66], [1.56, 8.05, 18.66], [5.68, 1.39, 20.23], [1.94, 1.4, 20.16], [5.7, 6.69, 20.2], [1.87, 6.67, 20.21], [0.01, 2.72, 20.26], [3.82, 10.7, 20.26], [3.78, 7.54, 20.2], [7.58, 5.83, 20.2], [3.86, 3.2, 20.24], [7.5, 10.29, 20.23], [5.38, 5.43, 21.83], [5.98, 8.1, 21.73], [1.48, 8.13, 21.6], [2.28, 5.37, 21.75], [3.65, 9.12, 22.02], [0.08, 4.13, 22.24], [3.83, 4.14, 22.23], [7.55, 9.35, 22.06], [2.28, 2.74, 22.39], [1.64, 0.02, 22.28], [6.06, 0.03, 22.62], [5.4, 2.76, 22.58], [2.02, 6.23, 24.86], [5.67, 6.68, 24.12], [1.88, 1.29, 23.75], [5.84, 1.38, 23.98], [3.58, 7.99, 24.08], [0.06, 5.52, 24.05], [0.11, 2.22, 23.98], [3.84, 0.89, 24.31], [7.4, 8.55, 24.0], [3.84, 4.98, 24.11], [1.43, 10.53, 25.0], [6.35, 0.43, 25.85], [3.53, 9.61, 25.75], [7.51, 9.42, 25.73], [5.69, 8.37, 26.13], [1.43, 8.16, 26.42], [4.42, 4.17, 47.01], [2.45, 1.59, 47.02], [6.23, 3.9, 45.74], [2.8, 3.38, 45.73], [2.38, 5.59, 45.79], [0.58, 2.76, 45.79], [2.51, 1.59, 44.4], [4.44, 4.22, 44.41], [4.02, 6.63, 43.57], [2.11, 3.96, 43.57], [0.28, 4.36, 42.26], [3.78, 4.77, 42.26], [4.21, 2.55, 42.25], [5.92, 5.5, 42.25], [2.11, 3.94, 40.96], [4.0, 6.64, 40.96], [4.42, 4.25, 40.1], [2.53, 1.55, 40.09], [6.25, 3.82, 38.8], [2.75, 3.41, 38.8], [2.32, 5.64, 38.8], [0.61, 2.69, 38.81], [2.53, 1.55, 37.51], [4.42, 4.25, 37.51], [3.99, 6.64, 36.64], [2.11, 3.94, 36.64], [0.28, 4.36, 35.35], [3.78, 4.78, 35.35], [4.2, 2.55, 35.35], [5.92, 5.5, 35.35], [2.11, 3.94, 34.06], [4.0, 6.64, 34.06], [4.42, 4.25, 33.19], [2.53, 1.55, 33.19], [6.23, 3.82, 31.82], [2.69, 3.46, 31.98], [2.32, 5.66, 31.84], [0.58, 2.7, 31.89], [2.59, 1.59, 30.8], [4.26, 4.23, 30.61], [3.93, 6.76, 29.68], [1.96, 3.64, 29.54], [0.08, 4.44, 28.28], [3.53, 4.9, 28.52], [4.15, 2.83, 28.27], [5.68, 5.35, 28.71], [1.95, 4.37, 26.91], [3.99, 6.36, 26.93], [6.95, 0.59, 47.01], [4.98, 8.74, 47.02], [1.17, 0.32, 45.74], [5.34, 10.54, 45.73], [4.91, 2.01, 45.79], [3.11, 9.92, 45.79], [5.04, 8.75, 44.4], [6.98, 0.65, 44.41], [6.55, 3.05, 43.57], [4.64, 0.38, 43.57], [2.81, 0.78, 42.26], [6.31, 1.19, 42.26], [6.74, 9.71, 42.25], [0.86, 1.92, 42.25], [4.64, 0.36, 40.96], [6.53, 3.06, 40.96], [6.95, 0.68, 40.1], [5.06, 8.71, 40.09], [1.19, 0.25, 38.8], [5.28, 10.57, 38.8], [4.85, 2.06, 38.8], [3.14, 9.85, 38.81], [5.06, 8.71, 37.51], [6.95, 0.67, 37.51], [6.53, 3.06, 36.64], [4.64, 0.36, 36.64], [2.81, 0.78, 35.35], [6.31, 1.2, 35.35], [6.74, 9.71, 35.35], [0.86, 1.92, 35.35], [4.64, 0.36, 34.06], [6.53, 3.06, 34.06], [6.95, 0.68, 33.19], [5.06, 8.71, 33.19], [1.18, 0.22, 31.95], [5.31, 10.59, 31.8], [4.9, 2.06, 31.89], [3.19, 9.87, 31.93], [5.1, 8.75, 30.55], [7.02, 0.58, 30.52], [6.5, 3.0, 29.62], [4.65, 0.52, 29.59], [2.64, 1.26, 28.69], [6.14, 1.3, 27.97], [7.03, 9.55, 28.06], [0.69, 2.01, 28.03], [4.12, 0.74, 27.16], [6.37, 3.24, 26.95], [1.89, 7.75, 47.01], [7.51, 5.16, 47.02], [3.7, 7.48, 45.74], [0.27, 6.96, 45.73], [7.44, 9.17, 45.79], [5.64, 6.34, 45.79], [7.57, 5.17, 44.4], [1.91, 7.8, 44.41], [1.49, 10.21, 43.57], [7.17, 7.54, 43.57], [5.34, 7.94, 42.26], [1.25, 8.35, 42.26], [1.68, 6.13, 42.25], [3.39, 9.08, 42.25], [7.17, 7.52, 40.96], [1.47, 10.22, 40.96], [1.89, 7.83, 40.1], [0.0, 5.13, 40.09], [3.72, 7.4, 38.8], [0.22, 6.99, 38.8], [7.38, 9.22, 38.8], [5.68, 6.27, 38.81], [0.0, 5.13, 37.51], [1.89, 7.83, 37.51], [1.46, 10.22, 36.64], [7.17, 7.52, 36.64], [5.34, 7.94, 35.35], [1.25, 8.35, 35.35], [1.67, 6.13, 35.35], [3.39, 9.08, 35.35], [7.17, 7.52, 34.06], [1.47, 10.22, 34.06], [1.89, 7.83, 33.19], [0.0, 5.13, 33.19], [3.76, 7.47, 31.89], [0.22, 6.98, 31.89], [7.39, 9.18, 31.91], [5.67, 6.25, 31.83], [0.02, 5.1, 30.57], [1.91, 7.9, 30.72], [1.69, 10.27, 29.85], [7.26, 7.52, 29.63], [5.56, 7.61, 28.16], [1.5, 8.42, 28.58], [1.67, 6.15, 28.67], [3.68, 8.84, 28.15], [7.15, 6.23, 27.06], [1.77, 10.44, 27.48]], "largest_force_eV_per_A": 0.05}, "notes_on_the_results": {"warnings": ["La₂Hf₂O₇'s bare levels, and so the dipole, are those of its partly filled plane, and may be far from a real surface's. So may the line-up, where the crystals hardly bond.", "The joined cell has rearranged, moving an atom of F in YF₃ by 1.3 Å, and another search could end elsewhere."]}, "run_times": ["structure search with the learned potential PET-MAD and D3 (254 atoms): 779 s on 16 vCPUs (AMD EPYC).", "r²SCAN+rVV10 potentials and edges of a bulk crystal in our DFT code, 2 runs (16 to 22 atoms): 5 to 9 s each on 16 vCPUs (AMD EPYC).", "HSE06 band edges of a bulk crystal in our DFT code (22 atoms): 20 s on 60 vCPUs (AMD EPYC).", "HSE06 band edges of a bulk crystal in our DFT code (16 atoms): 9 s on 16 vCPUs (Intel Xeon).", "r²SCAN+rVV10 relaxation of a slab in our DFT code, 3 runs (110 to 254 atoms): 87 to 884 s each on 16 vCPUs (AMD EPYC, Intel Xeon).", "r²SCAN+rVV10 single point of a slab in our DFT code, 3 runs (110 to 254 atoms): 79 to 468 s each on 16 vCPUs (AMD EPYC)."]}